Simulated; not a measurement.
{"material": "Pbcn CaNb₂O₆(100) on P-3m1 Ba₅Nb₄O₁₅(0001)", "family": "junctions of semiconductors and insulators", "design": {"substrate": "Ba5Nb4O15", "film": "CaNb2O6", "fit": 1}, "method": "One abrupt interface between two stoichiometric slabs in vacuum, at 0 K, with the film strained to the substrate. Indices are on the axes of each space group's standard setting. Each crystal was relaxed beforehand in r²SCAN+rVV10 in VASP. The learned potential PET-MAD ranked its faces and endings, and with D3 chose the arrangement, and but for magnetic metals and some other magnets set the film's thinning and inner displacements and each slab's far face, which DFT holds as they are. r²SCAN+rVV10 in our DFT code (PAW, 480 eV, dipole correction) relaxed up to 6 Å on each side of the interface, and the same atoms of each slab alone, for up to three pairs of endings. The values are those of the pair with the highest work of separation less the cost of its two cuts, which is the potential's less what the bare slabs gain in DFT. Band edges are those of the unstrained bulk crystals in HSE06, plus any spin–orbit shift from r²SCAN in VASP, lined up by the atoms' potentials in each slab's middle, and followed to the interface along any field there.", "check_against_measurements": {"summary": "The valence offsets were compared with published measurements on 103 pairs, whatever face was measured, and the conduction offsets on 40, many of them derived from measured gaps. They were 0.91 and 0.93 eV off (root mean square). Half of the valence offsets were within 0.38 eV, but 19 missed by over 1 eV, and the worst by 3.9 eV. Sorted afterwards, those with a face that is said to be made neutral by a partly filled plane, or with a warning of a field, did no better than predicting no change, and those with a gap of over 6 eV were about 1.2 eV off. The work and the dipole are unchecked. About a fifth of the library was added after this comparison: most of its magnets, ordered alloys and semimetals, every crystal of over 24 atoms, and those with Pr, Nd or a noble gas.", "properties": {"valence offset": {"bar": "missed, with a mean error in a change of 0.92 eV, against a bar of 0.35 and 1.76 for predicting no change", "least_change_taken_as_resolved": "0.95 eV"}, "conduction offset": {"bar": "missed, with a mean error in a change of 0.70 eV, against a bar of 0.35 and 1.42 for predicting no change", "least_change_taken_as_resolved": "0.95 eV"}}}, "warnings": ["Only those faces of CaNb₂O₆ that have small cells were tried, so it may have one of lower energy.", "Nothing tests how far the two crystals would react in time, or whether this interface could be grown. Other faces, endings or oxygen contents can give very different values."], "caution": "Some of these results are doubtful; see the notes after them.", "substrate": {"formula": "Ba5Nb4O15", "space_group": "P-3m1", "lattice_lengths_A": [5.789, 5.789, 11.753], "face": "(0001)", "cells_in_the_ending": 1, "outer_planes_before_relaxing": "Ba, O₃ at 0.5 Å, Nb at 1.3 Å, BaO₃ at 2.7 Å", "on_the_relaxed_bare_face": "each element's outermost atom lies at a depth of 0.0 Å for Ba, 0.3 Å for O and 1.1 Å for Nb", "hse06_gap_eV": 4.1, "r2scan_rvv10_gap_without_spin_orbit_coupling_eV": 3.18, "spin_orbit_coupling_included": true, "bare_ionisation_energy_eV": 5.95, "bare_electron_affinity_eV": 1.85}, "film": {"formula": "CaNb2O6", "space_group": "Pbcn", "lattice_lengths_A": [14.981, 5.737, 5.206], "face": "(100)", "cells_in_the_ending": 1, "outer_planes_before_relaxing": "Ca, O₄ at 1.4 Å, Nb₂ at 2.5 Å (the cut goes through a plane of Ca₂, and leaves it partly filled, with Ca)", "on_the_relaxed_bare_face": "each element's outermost atom lies at a depth of 0.0 Å for Ca, 0.8 Å for O and 2.0 Å for Nb", "note": "The lattice lengths are the unstrained crystal's, and the bare levels the strained film's.", "hse06_gap_eV": 5.28, "r2scan_rvv10_gap_without_spin_orbit_coupling_eV": 4.18, "spin_orbit_coupling_included": true, "bare_ionisation_energy_eV": 4.35, "bare_electron_affinity_eV": -0.93}, "fit": "2 cells of CaNb₂O₆(100) on 2 of Ba₅Nb₄O₁₅(0001), with [010] along [11-20], in 58.0 Å² and 204 atoms; the film is strained by +0.9% and −3.7% in the plane and +1.8% along its normal", "values": {"valence_offset_eV": 0.32, "conduction_offset_eV": 1.5, "work_of_separation_J_per_m2": 1.59, "shortest_distance_across_A": 2.29, "interface_dipole_eV": -1.28, "alignment": "staggered (type II), with the lower conduction edge in Ba₅Nb₄O₁₅ and the higher valence edge in CaNb₂O₆"}, "standard_errors": {}, "definitions": {"valence_offset_eV": "The film's valence edge less the substrate's.", "conduction_offset_eV": "The film's conduction edge less the substrate's.", "work_of_separation_J_per_m2": "The energy to part the interface into two relaxed slabs, with the film still strained.", "shortest_distance_across_A": "The shortest distance between an atom of the substrate and one of the film.", "interface_dipole_eV": "How far joining raises the film's levels against the substrate's, from where a common vacuum level puts them."}, "search": ["the learned potential PET-MAD, with D3's dispersion, relaxed 32 placings, and has a work of separation of 1.64 J/m² for this one", "Ba₅Nb₄O₁₅ ends, before relaxing and in one cell of its face, in Ba, O₃ at 0.5 Å, Nb at 1.3 Å, BaO₃ at 2.7 Å", "CaNb₂O₆ ends, before relaxing and in one cell of its face, in Ca, O₄ at 1.4 Å, Nb₂ at 2.5 Å (the cut goes through a plane of Ca₂, and leaves it partly filled, with Ca)"], "other_endings": [], "bonding": "shortest distance across 2.29 Å (Ca–O, the film's atom first); contacts within 1.17 times their covalent radii and 0.7 Å of both atoms' shortest: Ca–O 8.6 per nm² at 2.29–2.46 Å, O–Ba 8.6 per nm² at 2.59–3.01 Å", "structure": {"cell_A": [[5.789, 0.0, 0.0], [0.0, 10.027, 0.0], [0.0, 0.0, 60.48]], "symbols": "Ba O O O Nb Ba O O O Nb Ba O O O Nb O O O Ba Nb O O O Ba Ba O O O Nb Ba O O O Nb Ba O O O Nb O O O Ba Nb O O O Ba Ba O O O Nb Ba O O O Nb Ba O O O Nb O O O Ba Nb O O O Ba Ba O O O Nb Ba O O O Nb Ba O O O Nb O O O Ba Nb O O O Ba Ca O O O O Nb Nb O O O O Nb Nb O O O O Ca Ca O O O O Nb Nb O O O O Nb Nb O O O O Ca Ca O O O O Nb Nb O O O O Nb Nb O O O O Ca Ca O O O O Nb Nb O O O O Nb Nb O O O O Ca Ca O O O O Nb Nb O O O O Nb Nb O O O O Ca Ca O O O O Nb Nb O O O O Nb Nb O O O O Ca", "substrate_atoms": 96, "positions_from_the_learned_potential_A": [[0.0, 3.35, 7.63], [2.9, 3.38, 7.89], [1.41, 0.83, 7.89], [4.37, 0.81, 7.89], [5.79, 0.0, 8.7], [2.89, 1.67, 9.95], [5.79, 1.72, 10.2], [1.41, 4.15, 10.2], [4.38, 4.16, 10.2], [0.0, 3.34, 11.24], [0.0, 0.0, 12.48], [4.34, 2.51, 12.48], [1.45, 2.51, 12.48], [-0.0, 5.01, 12.48], [2.89, 1.67, 13.71], [2.89, 3.32, 14.74], [1.47, 0.85, 14.74], [4.32, 0.85, 14.74], [-0.0, 3.34, 14.93], [0.0, 0.0, 16.21], [-0.0, 1.65, 17.04], [1.47, 4.19, 17.04], [4.32, 4.19, 17.04], [2.89, 1.67, 17.51], [-0.0, 3.34, 19.19], [2.89, 3.37, 19.67], [1.43, 0.82, 19.67], [4.36, 0.82, 19.67], [0.0, 0.0, 20.5], [2.89, 1.67, 21.77], [-0.0, 1.7, 21.97], [1.43, 4.17, 21.97], [4.36, 4.17, 21.97], [-0.0, 3.34, 22.99], [0.0, 0.0, 24.23], [4.34, 2.51, 24.23], [1.45, 2.51, 24.23], [-0.0, 5.01, 24.23], [2.9, 1.68, 25.47], [2.88, 3.32, 26.51], [1.48, 0.82, 26.49], [4.3, 0.85, 26.5], [5.78, 3.34, 26.78], [0.05, 9.97, 27.98], [0.0, 1.59, 28.72], [1.48, 4.28, 28.85], [4.18, 4.21, 28.88], [3.05, 1.56, 29.17], [2.9, 8.36, 7.63], [0.0, 8.39, 7.89], [4.31, 5.84, 7.89], [1.47, 5.82, 7.89], [2.89, 5.01, 8.7], [5.79, 6.69, 9.95], [2.89, 6.73, 10.2], [4.3, 9.17, 10.2], [1.49, 9.17, 10.2], [2.89, 8.36, 11.24], [2.89, 5.01, 12.48], [1.45, 7.52, 12.48], [4.34, 7.52, 12.48], [2.89, -0.0, 12.48], [-0.0, 6.68, 13.71], [-0.0, 8.33, 14.74], [4.36, 5.86, 14.74], [1.43, 5.86, 14.74], [2.89, 8.36, 14.93], [2.89, 5.01, 16.21], [2.89, 6.66, 17.04], [4.36, 9.2, 17.04], [1.43, 9.2, 17.04], [-0.0, 6.68, 17.51], [2.89, 8.36, 19.19], [5.79, 8.38, 19.67], [4.32, 5.84, 19.67], [1.47, 5.84, 19.67], [2.89, 5.01, 20.5], [-0.0, 6.68, 21.77], [2.89, 6.71, 21.97], [4.32, 9.18, 21.97], [1.47, 9.18, 21.97], [2.89, 8.36, 22.99], [2.89, 5.01, 24.23], [1.45, 7.52, 24.23], [4.34, 7.52, 24.23], [2.89, -0.0, 24.23], [5.79, 6.69, 25.47], [0.02, 8.34, 26.46], [4.36, 5.86, 26.49], [1.45, 5.86, 26.47], [2.91, 8.36, 26.67], [2.86, 5.1, 27.92], [2.9, 6.67, 28.89], [4.36, 9.21, 28.78], [1.49, 9.21, 28.84], [5.66, 6.38, 29.88], [2.48, 1.42, 52.85], [0.61, 0.63, 52.06], [1.75, 8.18, 51.87], [4.36, 2.53, 51.82], [3.67, 0.09, 51.7], [5.21, 1.14, 50.85], [3.0, 8.65, 50.69], [4.86, 9.52, 49.61], [3.33, 2.0, 49.54], [0.42, 2.01, 49.4], [1.93, 9.54, 49.35], [0.05, 8.64, 48.18], [2.26, 1.13, 48.17], [0.77, 0.08, 47.18], [1.55, 2.59, 47.18], [4.6, 8.09, 47.02], [3.5, 0.58, 47.01], [5.34, 1.36, 45.66], [2.75, 8.88, 45.66], [3.49, 2.14, 44.3], [4.59, 9.65, 44.31], [1.53, 0.13, 44.14], [0.75, 7.64, 44.13], [2.25, 1.59, 43.14], [0.03, 9.11, 43.14], [1.89, 8.24, 41.95], [0.37, 0.72, 41.95], [3.27, 0.72, 41.74], [4.79, 8.24, 41.74], [2.93, 9.11, 40.56], [5.15, 1.59, 40.56], [3.64, 7.64, 39.56], [4.43, 0.13, 39.56], [1.7, 9.66, 39.39], [0.59, 2.15, 39.39], [5.64, 8.88, 38.03], [2.45, 1.36, 38.04], [0.6, 0.59, 36.69], [1.71, 8.09, 36.68], [4.45, 2.59, 36.51], [3.66, 0.08, 36.52], [5.16, 1.13, 35.5], [2.94, 8.67, 35.53], [4.76, 9.54, 34.32], [3.28, 1.99, 34.3], [0.39, 2.02, 34.11], [1.9, 9.51, 34.12], [0.04, 8.71, 32.92], [2.23, 1.08, 32.89], [0.65, 0.19, 32.04], [1.6, 2.62, 31.96], [4.73, 8.07, 31.67], [3.29, 0.48, 31.57], [2.93, 8.48, 30.49], [2.48, 6.43, 52.85], [0.61, 5.64, 52.06], [1.75, 3.17, 51.87], [4.36, 7.54, 51.82], [3.67, 5.1, 51.7], [5.21, 6.15, 50.85], [3.0, 3.63, 50.69], [4.86, 4.51, 49.61], [3.33, 7.02, 49.54], [0.42, 7.02, 49.4], [1.93, 4.52, 49.35], [0.05, 3.63, 48.18], [2.26, 6.14, 48.17], [0.77, 5.09, 47.18], [1.55, 7.61, 47.18], [4.6, 3.08, 47.02], [3.5, 5.6, 47.01], [5.34, 6.37, 45.66], [2.75, 3.86, 45.66], [3.49, 7.16, 44.3], [4.59, 4.64, 44.31], [1.53, 5.14, 44.14], [0.75, 2.63, 44.13], [2.25, 6.6, 43.14], [0.03, 4.1, 43.14], [1.89, 3.23, 41.95], [0.37, 5.73, 41.95], [3.27, 5.73, 41.74], [4.79, 3.23, 41.74], [2.93, 4.1, 40.56], [5.15, 6.6, 40.56], [3.64, 2.63, 39.56], [4.43, 5.14, 39.56], [1.7, 4.64, 39.39], [0.59, 7.16, 39.39], [5.64, 3.86, 38.03], [2.45, 6.37, 38.04], [0.6, 5.6, 36.69], [1.71, 3.08, 36.68], [4.45, 7.61, 36.51], [3.66, 5.09, 36.52], [5.15, 6.13, 35.52], [2.95, 3.61, 35.51], [4.82, 4.51, 34.3], [3.32, 7.05, 34.37], [0.41, 7.02, 34.14], [1.92, 4.53, 34.14], [0.01, 3.6, 32.88], [2.19, 6.21, 33.08], [0.8, 5.08, 31.91], [1.53, 7.65, 31.97], [4.54, 3.1, 31.73], [3.49, 5.83, 31.88], [2.73, 4.13, 30.86]], "relaxed_positions_A": [[0.0, 3.35, 7.63], [2.9, 3.38, 7.89], [1.41, 0.83, 7.89], [4.37, 0.81, 7.89], [5.79, 0.0, 8.7], [2.89, 1.67, 9.95], [5.79, 1.72, 10.2], [1.41, 4.15, 10.2], [4.38, 4.16, 10.2], [0.0, 3.34, 11.24], [0.0, 0.0, 12.48], [4.34, 2.51, 12.48], [1.45, 2.51, 12.48], [0.0, 5.01, 12.48], [2.89, 1.67, 13.71], [2.89, 3.32, 14.74], [1.47, 0.85, 14.74], [4.32, 0.85, 14.74], [0.0, 3.34, 14.93], [0.0, 0.0, 16.21], [0.0, 1.65, 17.04], [1.47, 4.19, 17.04], [4.32, 4.19, 17.04], [2.89, 1.67, 17.51], [0.0, 3.34, 19.19], [2.89, 3.37, 19.67], [1.43, 0.82, 19.67], [4.36, 0.82, 19.67], [0.0, 0.0, 20.5], [2.89, 1.67, 21.77], [0.0, 1.7, 21.97], [1.43, 4.17, 21.97], [4.36, 4.17, 21.97], [0.0, 3.34, 22.99], [0.0, 0.0, 24.23], [4.34, 2.51, 24.23], [1.45, 2.51, 24.23], [0.0, 5.01, 24.23], [2.9, 1.68, 25.46], [2.88, 3.32, 26.51], [1.48, 0.82, 26.48], [4.3, 0.84, 26.49], [5.78, 3.34, 26.77], [0.06, 9.97, 27.97], [0.0, 1.6, 28.71], [1.48, 4.27, 28.84], [4.18, 4.21, 28.87], [3.08, 1.56, 29.18], [2.9, 8.36, 7.63], [0.0, 8.39, 7.89], [4.31, 5.84, 7.89], [1.47, 5.82, 7.89], [2.89, 5.01, 8.7], [5.79, 6.69, 9.95], [2.89, 6.73, 10.2], [4.3, 9.17, 10.2], [1.49, 9.17, 10.2], [2.89, 8.36, 11.24], [2.89, 5.01, 12.48], [1.45, 7.52, 12.48], [4.34, 7.52, 12.48], [2.89, 0.0, 12.48], [0.0, 6.68, 13.71], [0.0, 8.33, 14.74], [4.36, 5.86, 14.74], [1.43, 5.86, 14.74], [2.89, 8.36, 14.93], [2.89, 5.01, 16.21], [2.89, 6.66, 17.04], [4.36, 9.2, 17.04], [1.43, 9.2, 17.04], [0.0, 6.68, 17.51], [2.89, 8.36, 19.19], [5.79, 8.38, 19.67], [4.32, 5.84, 19.67], [1.47, 5.84, 19.67], [2.89, 5.01, 20.5], [0.0, 6.68, 21.77], [2.89, 6.71, 21.97], [4.32, 9.18, 21.97], [1.47, 9.18, 21.97], [2.89, 8.36, 22.99], [2.89, 5.01, 24.23], [1.45, 7.52, 24.23], [4.34, 7.52, 24.23], [2.89, 0.0, 24.23], [5.79, 6.69, 25.47], [0.02, 8.34, 26.46], [4.36, 5.86, 26.5], [1.45, 5.86, 26.46], [2.92, 8.36, 26.67], [2.86, 5.09, 27.9], [2.9, 6.66, 28.89], [4.37, 9.21, 28.78], [1.51, 9.24, 28.83], [5.66, 6.37, 29.87], [2.48, 1.41, 52.85], [0.61, 0.63, 52.06], [1.75, 8.18, 51.87], [4.36, 2.53, 51.83], [3.67, 0.09, 51.7], [5.21, 1.14, 50.85], [3.0, 8.64, 50.69], [4.86, 9.52, 49.61], [3.33, 2.0, 49.55], [0.42, 2.0, 49.4], [1.93, 9.53, 49.35], [0.05, 8.64, 48.18], [2.26, 1.13, 48.17], [0.77, 0.08, 47.18], [1.55, 2.59, 47.18], [4.6, 8.09, 47.02], [3.5, 0.58, 47.01], [5.34, 1.36, 45.66], [2.75, 8.87, 45.66], [3.49, 2.14, 44.3], [4.59, 9.65, 44.31], [1.53, 0.13, 44.14], [0.75, 7.64, 44.13], [2.25, 1.59, 43.14], [0.03, 9.11, 43.14], [1.89, 8.24, 41.95], [0.37, 0.71, 41.96], [3.27, 0.71, 41.74], [4.79, 8.24, 41.74], [2.93, 9.11, 40.56], [5.15, 1.59, 40.56], [3.64, 7.64, 39.56], [4.43, 0.12, 39.56], [1.7, 9.65, 39.39], [0.59, 2.14, 39.39], [5.64, 8.87, 38.03], [2.45, 1.36, 38.04], [0.6, 0.58, 36.69], [1.71, 8.09, 36.68], [4.45, 2.59, 36.51], [3.66, 0.08, 36.52], [5.16, 1.13, 35.51], [2.94, 8.67, 35.53], [4.76, 9.54, 34.32], [3.28, 2.0, 34.3], [0.38, 2.02, 34.12], [1.89, 9.52, 34.13], [0.03, 8.71, 32.9], [2.23, 1.08, 32.9], [0.62, 0.2, 32.04], [1.6, 2.62, 31.96], [4.72, 8.05, 31.67], [3.28, 0.46, 31.58], [2.93, 8.47, 30.47], [2.48, 6.43, 52.85], [0.61, 5.64, 52.06], [1.75, 3.16, 51.87], [4.36, 7.54, 51.83], [3.67, 5.1, 51.7], [5.21, 6.15, 50.85], [3.0, 3.63, 50.69], [4.86, 4.51, 49.61], [3.33, 7.01, 49.55], [0.42, 7.02, 49.4], [1.93, 4.52, 49.35], [0.05, 3.63, 48.18], [2.26, 6.14, 48.17], [0.77, 5.09, 47.18], [1.55, 7.6, 47.18], [4.6, 3.08, 47.02], [3.5, 5.59, 47.01], [5.34, 6.37, 45.66], [2.75, 3.86, 45.66], [3.49, 7.16, 44.3], [4.59, 4.64, 44.31], [1.53, 5.14, 44.14], [0.75, 2.63, 44.13], [2.25, 6.6, 43.14], [0.03, 4.1, 43.14], [1.89, 3.22, 41.95], [0.37, 5.73, 41.96], [3.27, 5.73, 41.74], [4.79, 3.22, 41.74], [2.93, 4.09, 40.56], [5.15, 6.6, 40.56], [3.64, 2.62, 39.56], [4.43, 5.14, 39.56], [1.7, 4.64, 39.39], [0.59, 7.16, 39.39], [5.64, 3.86, 38.03], [2.45, 6.37, 38.04], [0.6, 5.6, 36.69], [1.71, 3.08, 36.68], [4.45, 7.6, 36.51], [3.66, 5.09, 36.52], [5.16, 6.13, 35.52], [2.95, 3.61, 35.51], [4.83, 4.51, 34.29], [3.31, 7.05, 34.37], [0.41, 7.03, 34.14], [1.93, 4.54, 34.14], [0.0, 3.59, 32.87], [2.19, 6.22, 33.07], [0.8, 5.09, 31.92], [1.53, 7.66, 31.96], [4.53, 3.09, 31.73], [3.48, 5.82, 31.87], [2.71, 4.13, 30.85]], "largest_force_eV_per_A": 0.07}, "notes_on_the_results": {"warnings": ["CaNb₂O₆'s bare levels, and so the dipole, are those of its partly filled plane, and may be far from a real surface's. So may the line-up, where the crystals hardly bond."]}, "run_times": ["structure search with the learned potential PET-MAD and D3 (204 atoms): 449 s on 16 vCPUs (Intel Xeon).", "r²SCAN+rVV10 potentials and edges of a bulk crystal in our DFT code, 2 runs (24 to 36 atoms): 6 to 12 s each on 16 vCPUs (AMD EPYC).", "HSE06 band edges of a bulk crystal in our DFT code, 2 runs (24 to 36 atoms): 9 to 21 s each on 60 vCPUs (AMD EPYC).", "r²SCAN+rVV10 relaxation of a slab in our DFT code, 3 runs (96 to 204 atoms): 142 to 605 s each on 16 vCPUs (Intel Xeon).", "r²SCAN+rVV10 single point of a slab in our DFT code, 3 runs (96 to 204 atoms): 50 to 275 s each on 16 vCPUs (Intel Xeon)."]}